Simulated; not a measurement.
{"series": "Defects on a site of Sn in rutile SnO2, at the charge +1", "what_changes": "the guest", "about": "These values are gathered from the members' own records, and the series may have further members that aren't given here. A pair of members is compared in the methods that have both. The methods disagree on it if two put it in opposite orders, each by more than any stated margin, and it's otherwise too close to tell if one is within that margin. Signs are counted likewise. A percentage is null where the mean size is within the margin. Agreement between methods doesn't show that they're right.", "quantities": [{"quantity": "the relaxation volume with the Fermi level tied to the conduction band's edge, in Å³", "methods_and_checks": ["Plane-wave PAW DFT, from supercells' stresses, with each method on its own lattice. Against measurements, and as a share of their mean size, HSE06 missed the volumes of 12 dopants in Si, Ge, GaAs and diamond by 20% on average, the pressure shifts of 16 levels in Si, Ge, GaAs and InP by 19%, and the traceless dipoles of 6 defects in Si and diamond by 26%, with every clear sign right. Most of those levels' shifts are largely the band's own. No other host was checked, and so no oxide or nitride."], "members": [{"member": "Ag on a site of Sn", "HSE06": 5.2, "DD-r²SCAN": 4.9, "r²SCAN": 5.6}, {"member": "Al on a site of Sn", "HSE06": 3.7, "DD-r²SCAN": 3.8, "HSEsol": 3.2}, {"member": "As on a site of Sn", "HSE06": -1.7}, {"member": "Au on a site of Sn", "HSE06": 5.2, "DD-r²SCAN": 5.0, "r²SCAN": 5.4}, {"member": "Bi on a site of Sn", "HSE06": 11.6, "DD-r²SCAN": 11.2, "r²SCAN": 11.8}, {"member": "Co on a site of Sn", "HSE06": -0.2}, {"member": "Cr on a site of Sn", "HSE06": -0.9, "DD-r²SCAN": -1.0, "r²SCAN": -0.9}, {"member": "Cu on a site of Sn", "HSE06": 6.8, "DD-r²SCAN": 6.3, "HSEsol": 5.9}, {"member": "Fe on a site of Sn", "HSE06": -0.8, "DD-r²SCAN": -0.6, "r²SCAN": -1.4}, {"member": "Ga on a site of Sn", "HSE06": 7.2, "DD-r²SCAN": 6.9, "HSEsol": 6.5}, {"member": "Hg on a site of Sn", "HSE06": 9.8, "DD-r²SCAN": 9.4, "r²SCAN": 10.1}, {"member": "In on a site of Sn", "HSE06": 15.6, "DD-r²SCAN": 15.3, "HSEsol": 14.8}, {"member": "Ir on a site of Sn", "HSE06": 3.5, "DD-r²SCAN": 3.6, "r²SCAN": 3.7}, {"member": "Mn on a site of Sn", "HSE06": 1.4, "DD-r²SCAN": 1.6, "r²SCAN": 0.1}, {"member": "Mo on a site of Sn", "HSE06": 4.3, "DD-r²SCAN": 4.6, "r²SCAN": 4.5}, {"member": "Nb on a site of Sn", "HSE06": 6.3, "DD-r²SCAN": 6.5, "r²SCAN": 6.3}, {"member": "Os on a site of Sn", "HSE06": 4.2, "DD-r²SCAN": 4.4, "r²SCAN": 4.2}, {"member": "Pd on a site of Sn", "HSE06": 4.4, "DD-r²SCAN": 5.0, "HSEsol": 3.4}, {"member": "Pt on a site of Sn", "HSE06": 3.9, "DD-r²SCAN": 3.9, "r²SCAN": 4.2}, {"member": "Re on a site of Sn", "HSE06": 4.6, "DD-r²SCAN": 4.7, "r²SCAN": 4.5}, {"member": "Rh on a site of Sn", "HSE06": 2.9, "DD-r²SCAN": 2.8, "r²SCAN": 3.2}, {"member": "Ru on a site of Sn", "HSE06": 3.4, "DD-r²SCAN": 3.5, "r²SCAN": 3.6}, {"member": "Sb on a site of Sn", "HSE06": 5.9, "DD-r²SCAN": 5.7, "r²SCAN": 5.7}, {"member": "Sc on a site of Sn", "HSE06": 13.1, "DD-r²SCAN": 13.1, "HSEsol": 12.4}, {"member": "Si on a site of Sn", "HSE06": -2.8, "DD-r²SCAN": -2.6, "HSEsol": -3.2}, {"member": "Ta on a site of Sn", "HSE06": 6.5, "DD-r²SCAN": 6.6, "r²SCAN": 6.1}, {"member": "Tc on a site of Sn", "HSE06": 3.8, "DD-r²SCAN": 4.0, "r²SCAN": 3.9}, {"member": "Ti on a site of Sn", "HSE06": 5.3, "DD-r²SCAN": 5.5, "HSEsol": 4.9}, {"member": "W on a site of Sn", "HSE06": 4.9, "DD-r²SCAN": 5.0, "r²SCAN": 4.8}, {"member": "Y on a site of Sn", "HSE06": 20.2, "DD-r²SCAN": 19.9, "HSEsol": 19.1}, {"member": "vanadium on a site of Sn", "HSE06": 0.9, "DD-r²SCAN": 0.5, "r²SCAN": 0.1}]}]}